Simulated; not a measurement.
{"reaction": "Ta(CH3)3Cl2 + H → Ta(CH3)3Cl + HCl", "what": "Abstraction in the gas: H takes Cl from Ta.", "about": "One reaction of two uncharged molecules in the gas. The first is a precursor for atomic layer or chemical vapour deposition, a fragment of one or the product of its earlier exchanges, and the other a co-reactant, etchant, by-product or radical that it may meet. Such reactions run where doses overlap, and are only analogues of those on a surface. The reaction was listed by rule, so the same pair may react faster in another way, and its molecules may never have been made. Each is taken as a monomer, though some, such as BH3 and many of Al's, dimerise. Formulas show which atoms are joined, and no multiple bonds.", "method": {"program": "PySCF 2.15.1, in Gaussian basis sets with density fitting. Elements beyond Kr have scalar-relativistic core potentials, and lighter ones no relativity.", "search": "The learned potential OrbMol-v2 searched each molecule's shapes, conformers and spins. It sought the path from random guesses with the bonds half made, and by drawing the free molecules together, and followed each saddle down on both sides. Isomers of one complex are taken to interconvert freely.", "structures": "The lowest few forms of each molecule and the lowest path's saddles were relaxed in ωB97X-D3(BJ), in def2-TZVP with def2-SVP on C and H. So were that path's intermediates, and the reactants' complex and the deepest one where the potential binds them by over 34 kJ/mol, in one whole spin. That functional also gave the harmonic vibrations (by finite differences), the dipoles, the Mayer bond orders and the Hirshfeld charges, whose free atoms are spherical, spin-restricted Hartree–Fock ones.", "energies": "Single points on those structures in def2-TZVPD, with no counterpoise correction. ωB97M-V is the main method, and each molecule has the spin that is lowest in it. Open shells are unrestricted, and so is a singlet saddle, pair's complex or molecule with a partly filled d shell, where ωB97X-D3(BJ) finds that lower. Those states were tested for stability only in that functional, from which the others start. The d⁰ molecules of Cr, Ru and Os were tested too, unless a doubt says otherwise, but are taken as open shells only where all four functionals prefer that by 8 kJ/mol or more, since exact exchange favours it. Other singlet molecules are restricted and untested. r²SCAN has no exact exchange, and usually puts barriers too low. Spin–orbit coupling is left out, but for the levels of free O, OH and halogen atoms, which are from separate first-order PBE0 runs in our DFT code.", "CCSD(T)": "On restricted Hartree–Fock orbitals with a frozen core, in def2-TZVPP, plus MP2's change on going to def2-QZVPP. It isn't extrapolated to a complete basis. Transition metals' outer s and p shells, and the d shells of Ga to Br and In to I, are correlated in these valence bases with no counterpoise correction, which overbinds their saddles and complexes (by up to 26 kJ/mol, or 39%, in a few tests in MP2).", "thermal_terms": "Ideal gases at 1 bar, of rigid rotors with unscaled harmonic vibrations, each in one conformer. The entropy of modes under about 100 cm⁻¹ is damped by Grimme's formula. All the methods share these terms."}, "known_errors": ["Against measurements on small molecules, ωB97M-V missed three of our five marks. Its reaction enthalpies are off by 7 kJ/mol on average (8%) in 27 cases with no transition metal, which passed, and by 20 (24%) in 14 with one, which missed. Its 16 rates of abstraction are off threefold on average, which passed. Its 12 other rates are off twentyfold, and their changes between like cases by 106%, which missed. The worst are its only two of transition metals: Ti(NMe2)4 with NH3 is ten million times too slow, for no known reason, and Fe(CO)4 with H2, which changes spin, 20,000 times too fast. Its 20 activation energies are off by 7 kJ/mol (42%), which missed. In that order CCSD(T), which lacks that Ti case, is off by 6%, 16%, elevenfold, eightfold and 21%. Four more cases have no calculated rate. Nearly all the rates are of silanes and germanes, and none is of Mo, W, Ru, Rh or Ir, nor of an exchange between centres, a silylation, an addition to an oxo or a transfer of O.", "In 47 random cases with a rate, most of them small, a separate search from other random starts gave one over ten times higher in 1 (2%), by 300,000 times, and over ten times lower in 2.", "DFT refines only the potential's lowest saddle for a stage, unless that fails. "], "molecules": {"Ta(CH3)3Cl2": {"spin": "singlet", "reacting_bonds": ["Ta–Cl 2.33 Å, order 1.11"], "charges_e": ["Ta +0.68"], "dipole_D": 0.05, "symmetry_number": 6}, "H": {"spin": "doublet", "dipole_D": 0.0, "symmetry_number": 1}, "Ta(CH3)3Cl": {"spin": "doublet", "charges_e": ["Ta +0.62"], "dipole_D": 1.71, "symmetry_number": 1}, "HCl": {"spin": "singlet", "reacting_bonds": ["H–Cl 1.28 Å, order 0.99"], "dipole_D": 1.26, "symmetry_number": 1}}, "reaction_enthalpy_at_298_K_kJ_mol": {"ωB97M-V": -13.5, "PW6B95-D3(BJ)": -3.7, "PBE0-D3(BJ)": -2.8, "r²SCAN-D4": 4.1, "CCSD(T)": -2.9, "range": "17.6 kJ/mol, of values near zero", "signs": "differ"}, "of_which_zero_point_kJ_mol": 6.6, "reaction_entropy_at_298_K_J_mol_K": 69.4, "ωB97M-V_reaction_free_energy_at_1_bar_kJ_mol": {"100 °C": -39.8, "200 °C": -47.3, "300 °C": -54.7, "400 °C": -62.0}, "paths": [{"whole_spin": "doublet", "tries": 264, "path": "The lowest that one search found, which DFT didn't confirm whole, so it has no rate. A lower one may exist.", "another_search": "Those tries were in two searches, of which the other gave a path that DFT didn't confirm whole.", "stages": [{"no_saddle_in_DFT": "The potential has one between the reactants' complex and the products' complex. DFT converged one from it, but its descents didn't reach those minima.", "electronic_energy_of_the_potentials_saddle_over_the_free_reactants_kJ_mol": {"ωB97M-V": -7.5, "PW6B95-D3(BJ)": -10.5, "PBE0-D3(BJ)": -13.0, "r²SCAN-D4": -16.8, "range": "9.3 kJ/mol, 78% of their mean size", "signs": "agree"}}], "lowest_complexes_found": [{"what": "the reactants' complex", "enthalpy_over_the_free_reactants_at_298_K_kJ_mol": {"ωB97M-V": 3.5, "PW6B95-D3(BJ)": -5.9, "PBE0-D3(BJ)": -6.5, "r²SCAN-D4": -14.2, "range": "17.7 kJ/mol, of values near zero", "signs": "differ"}, "entropy_at_298_K_J_mol_K": -94.0, "parting": ["Ta–Cl 2.46 Å, order 0.76"], "forming": ["H–Cl 1.82 Å, order 0.29"], "other_bonds_between_the_two": ["Ta–H 1.91 Å, order 0.49"], "charge_on_the_first_reactants_atoms_e": -0.04, "spin_on_them": 0.71}]}], "doubts": ["An open 5d shell has strong spin–orbit coupling, which is left out, and can move these energies by tens of kJ/mol."], "run_times": ["search over shapes, conformers and spins, with the learned potential OrbMol-v2, 3 runs (2 to 15 atoms): 10 to 43 s each on 4 vCPUs (AMD EPYC).", "ωB97X-D3(BJ) relaxations and vibrations, and single points in four functionals, in PySCF, 2 runs (14 to 15 atoms): 556 to 650 s each on 8 vCPUs (AMD EPYC).", "ωB97X-D3(BJ) relaxations and vibrations, and single points in four functionals, in PySCF, 2 runs (1 to 2 atoms): 3 to 8 s each on 4 vCPUs (AMD EPYC).", "search for a reaction's path, with the learned potential OrbMol-v2, 2 runs (16 atoms): 552 to 808 s each on 16 vCPUs (AMD EPYC).", "ωB97X-D3(BJ) saddle search and vibrations, and single points in four functionals, in PySCF, 2 runs (16 atoms): 4,701 to 7,944 s each on 8 vCPUs (AMD EPYC).", "ωB97X-D3(BJ) relaxation of a complex, its vibrations, and single points in four functionals, in PySCF, 2 runs (16 atoms): 1,217 to 1,415 s each on 8 vCPUs (AMD EPYC, Intel Xeon).", "CCSD(T) in a triple-zeta basis, and MP2 in that and a quadruple-zeta one, in PySCF, 2 runs (14 to 15 atoms): 2,307 to 5,292 s each on 16 vCPUs (AMD EPYC).", "CCSD(T) in a triple-zeta basis, and MP2 in that and a quadruple-zeta one, in PySCF, 2 runs (1 to 2 atoms): 2 to 4 s each on 4 vCPUs (AMD EPYC)."]}